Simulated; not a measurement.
{"formula": "Zr2Ta3Mo", "space_group": "R-3m", "property": "orbital make-up of the electronic states", "method": {"name": "r²SCAN, with Löwdin's projections of the states", "program": "our DFT code", "known_error": "In our tests on 61 crystals, our DFT code and VASP agreed within 0.05 eV on a centre and 1 point on a share nine times in ten, but another choice of orbitals often changes a share by 10 to 60% of itself, and typically moves a centre by 0.1 eV, or by 0.3 for an early metal's d and 0.7 for a metal's p."}, "notes": ["Our DFT code projects the states on free atoms' orbitals, made orthogonal by Löwdin's method, and our own script averages over energy, so counts and shares are approximate.", "A shell's centre is the mean energy of the middle 80% of its filled states, over all its element's atoms, and its marks are the means around their 10% and 90% points. Its count includes its share of the bonds, so a formally empty shell has one too.", "Energies are from the Fermi level, and states are counted down to −17 eV. A shell may have gaps between its marks, so its centre is a mean and needn't be a level. Weight in a distant band can pull a mark far out, and the centre too.", "Densities of states are of both spins, and are converged to about 5%, except beside narrow peaks and in dips. Those at the Fermi level are averaged over about 0.1 eV, so beside a steep edge they take in its tail.", "The rest of the states lies in shells that aren't named, such as most elements' outer s, or in no orbital, as between the atoms. Most metals' empty p shells aren't projected on, so their neighbours' counts and shares take in part of that weight.", "These states are calculated without spin–orbit coupling, which would split Ta 5d."], "structure": {"cell": {"a": 5.661, "c": 12.779}, "sites": [["Zr", "6c", 0, 0, 0.3745], ["Ta", "9d", 0.5, 0, 0.5], ["Mo", "3a", 0, 0, 0]], "relaxed_in": "r²SCAN", "starting_structure": "a guess, made by putting other elements into another crystal's structure, and relaxing or resizing it with learned potentials"}, "values": {"filled_shells": {"Zr 4d": {"electrons_per_atom": 2.9, "centre_eV": -1.2, "lower_mark_eV": -3.3, "upper_mark_eV": -0.2}, "Ta 5d": {"electrons_per_atom": 4.0, "centre_eV": -1.6, "lower_mark_eV": -3.4, "upper_mark_eV": -0.3}, "Mo 4d": {"electrons_per_atom": 5.5, "centre_eV": -1.76, "lower_mark_eV": -3.5, "upper_mark_eV": -0.5}}, "states_at_the_fermi_level_per_eV_per_atom": 1.25, "mean_states_per_eV_per_atom_in_ranges_from_the_fermi_level": {"−1.5 to 0 eV": 1.58, "−0.3 to 0 eV": 1.31, "0 to 0.3 eV": 1.06, "0 to 1.5 eV": 0.55}, "shares_at_the_fermi_level_percent": {"Ta 5d": 47, "Zr 4d": 31, "Mo 4d": 5, "the rest": 17}, "states_at_the_fermi_level_per_eV_per_atom_of_its_element": {"Zr 4d": 1.15, "Ta 5d": 1.18, "Mo 4d": 0.41}}, "ground_state": {"method": "r²SCAN", "program": "our DFT code", "energy_above_hull_meV_per_atom": 45, "magnetic_order": "none"}, "notes_on_the_results": {"notes": ["Within 1.5 eV of the Fermi level the density of states, per eV and atom and averaged over about 0.1 eV, is highest (2.16) at −0.50 eV. It stays above half of that from −1.73 to +0.18 eV, which reaches beyond those 1.5 eV. Within 1.5 eV of the Fermi level it is lowest (0.32) at +0.85 eV."]}, "run_times": {"this_property": ["Our DFT code, r²SCAN single point with density of states (6 atoms, 8×8×8 k-mesh, 14×14×14 k-mesh for the density of states): 12 s on 16 vCPUs (AMD EPYC)."]}}